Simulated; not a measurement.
{"property": "energy of slip along a plane", "host": "Al", "host_structure": "fcc", "slip": "slip by 1/6[1 1 -2] on (1 1 1)", "condition": "+2% of biaxial strain", "series": ["The slip by 1/6[1 1 -2] on (1 1 1) in fcc Al, by biaxial strain"], "definition": "It's the generalised stacking-fault energy: the excess over the perfect crystal, for each unit of area, as the crystal above a plane slips on that below. Its highest value is the unstable fault energy, and isn't a dislocation's Peierls barrier. On the straight path the atoms and the cell relax only along the normal. No atom relaxes along the vector, and the plane keeps its smallest cell, so a lower route may exist. The strain lies in the fault's plane, and the crystal is free along the normal.", "method": "r²SCAN, with plane waves and PAW, in a leaning periodic cell of 10 atoms with no vacuum, and one slip plane in its 23 Å. The learned potential PET-MAD mapped 77 shifts, up to 0.6 Å to either side of the straight path, in the unstrained neutral crystal. It found no route over 4% lower, and r²SCAN's top fell by under 2% when it was shaken and freed sideways. The plane waves faded out smoothly about a cutoff of 300 eV, with Gaussian smearing of 0.2 eV, and energies are taken to zero width. It was relaxed on 23×23×3 (generalised) k-points, and its energy is on 42×42×6 (generalised). The DFT code's search for lower electronic states ran on each final structure, and included magnetic ones. PBEsol, RPBE and LDA repeated the highest points and the end as single points on r²SCAN's structures, at 300, 300 and 300 eV. The structures were scaled by 1.005 for PBEsol, 1.018 for RPBE and 0.997 for LDA, which brings the pure host to that functional's own volume. There is no spin–orbit coupling, and no vibration or temperature. Neighbours are listed out to 3.45 Å, or to 1.22 times the nearest one's distance if that is more.", "known_errors": "The energy of slip hasn't been checked against measurements. Cells half as long again moved six curves' tops by 0.3% on average. A search on a wider grid, with about four times the points, found no lower unbroken path for any of 20 curves drawn at random. The effect of strain or of carriers hasn't been checked against measurements.", "geometry_r2SCAN": {"vector_in_the_printed_cells_ang": [1.441, 0.832, 0.0], "its_length_ang": 1.664, "gap_between_the_atomic_planes_ang": 2.27}, "straight_path": {"highest_energy_mJ_per_m2": {"r2SCAN": 222, "PBEsol": 175, "RPBE": 160, "LDA": 178}, "agreement": "The methods agree on the sign. They span 62, or 34% of their mean size.", "its_share_of_the_vector": 0.62, "steepest_slope_r2SCAN_GPa": 3.45, "curve_r2SCAN": {"share_of_the_vector": [0.1, 0.2, 0.3, 0.4, 0.5, 0.6, 0.62, 0.7, 0.8, 0.9, 1.0], "energy_mJ_per_m2": [21.7, 70.4, 127, 176, 209, 222, 222, 216, 195, 171, 159], "restoring_stress_GPa": [2.3, 3.32, 3.27, 2.5, 1.38, 0.19, -0.04, -0.86, -1.44, -1.25, 0.0], "expansion_along_the_normal_ang": [0.0, 0.02, 0.05, 0.08, 0.09, 0.1, 0.1, 0.09, 0.08, 0.06, 0.05], "shortest_distance_across_the_plane_ang": ["Al–Al 2.78", "Al–Al 2.76", "Al–Al 2.76", "Al–Al 2.76", "Al–Al 2.76", "Al–Al 2.77", "Al–Al 2.77", "Al–Al 2.77", "Al–Al 2.78", "Al–Al 2.80", "Al–Al 2.84"]}, "at_the_highest_point_r2SCAN": {"on_the_coarser_mesh_mJ_per_m2": 222, "nearest_inequivalent_atoms": [{"element": "Al", "height_ang": -3.46, "neighbours_ang": "3 Al at 2.813, 3 Al at 2.821, 6 Al at 2.881", "bader_charge_e": 0.03}, {"element": "Al", "height_ang": -1.18, "neighbours_ang": "2 Al at 2.768, 3 Al at 2.821, 6 Al at 2.881, 1 Al at 3.289", "bader_charge_e": -0.02}], "cell_ang": [[2.881, 0.0, 0.0], [1.441, 2.495, 0.0], [-0.547, 1.347, 22.803]], "atoms_ang": ["Al 1.441 0.832 1.087", "Al 2.881 1.664 3.358", "Al 1.441 2.495 5.629", "Al 1.441 0.832 7.897", "Al 2.881 1.664 10.175", "Al 2.334 3.011 12.530", "Al 2.334 1.347 14.808", "Al 0.893 2.179 17.076", "Al 2.334 3.011 19.347", "Al 2.334 1.347 21.617"]}}, "energy_at_the_straight_path's_end_mJ_per_m2": {"r2SCAN": 159, "PBEsol": 127, "RPBE": 119, "LDA": 134}, "perfect_crystal_r2SCAN": {"space_group": "Fm-3m (225)", "unstrained_cell_to_which_the_indices_refer": {"a_ang": 3.995, "b_ang": 3.995, "c_ang": 3.995, "alpha": 90.0, "beta": 90.0, "gamma": 90.0}, "bulk_modulus_at_fixed_shape_and_sites_GPa": 92, "stress_xx_yy_zz_GPa_tension_positive": [2.9, 2.9, 0.0], "atoms": [{"element": "Al", "neighbours_ang": "6 Al at 2.815, 6 Al at 2.881", "bader_charge_e": 0.0}]}, "run_times": ["r²SCAN relaxation of the perfect crystal, in the DFT code (1 atoms): 9 s on 8 vCPUs (AMD EPYC).", "a search of paths of slip on the learned potential PET-MAD (6 atoms): 17 s on 16 vCPUs (Intel Xeon).", "r²SCAN single points of the perfect crystal, in the DFT code (10 atoms): 69 s on 8 vCPUs (AMD EPYC).", "r²SCAN relaxations and single points along a slip, in the DFT code, 3 runs (10 atoms): 63 to 569 s each on 16 vCPUs (AMD EPYC).", "PBEsol search for the perfect crystal's volume, in the DFT code (1 atoms): 4 s on 8 vCPUs (AMD EPYC).", "PBEsol single points on r²SCAN's structures, in the DFT code (10 atoms): 56 s on 16 vCPUs (AMD EPYC).", "RPBE search for the perfect crystal's volume, in the DFT code (1 atoms): 5 s on 8 vCPUs (AMD EPYC).", "RPBE single points on r²SCAN's structures, in the DFT code (10 atoms): 61 s on 16 vCPUs (AMD EPYC).", "LDA search for the perfect crystal's volume, in the DFT code (1 atoms): 4 s on 8 vCPUs (AMD EPYC).", "LDA single points on r²SCAN's structures, in the DFT code (10 atoms): 54 s on 16 vCPUs (AMD EPYC)."]}